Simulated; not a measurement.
{"material": "P2₁/m MoTe₂(001) on C2/c Y₂SiO₅(10-1)", "family": "metals on semiconductors and insulators", "design": {"substrate": "Y2SiO5", "film": "MoTe2 P2_1/m", "fit": 1}, "method": "One abrupt interface between two stoichiometric slabs in vacuum, at 0 K, with the film strained to the substrate. Indices are on the axes of each space group's standard setting. Each crystal was relaxed beforehand in r²SCAN+rVV10 in VASP. The learned potential PET-MAD ranked its faces and endings, and with D3 chose the arrangement, and but for magnetic metals and some other magnets set the film's thinning and inner displacements and each slab's far face, which DFT holds as they are. r²SCAN+rVV10 in our DFT code (PAW, 480 eV, dipole correction) relaxed up to 6 Å on each side of the interface, and the same atoms of each slab alone, for up to three pairs of endings. The values are those of the pair with the highest work of separation less the cost of its two cuts, which is the potential's less what the bare slabs gain in DFT. Band edges are those of the unstrained bulk crystals in HSE06, plus any spin–orbit shift from r²SCAN in VASP, lined up by the atoms' potentials in each slab's middle, and followed to the interface along any field there.", "check_against_measurements": {"summary": "The barriers were compared with published measurements on 249 pairs, whatever face was measured and with a pair's two barriers related by its measured gap, and were 0.45 eV off for electrons and 0.53 for holes (root mean square), with the largest misses on wide gaps. Their differences between two substrates under one metal beat predicting none, though for electrons only narrowly without the gaps of over 5 eV, but those between two metals on one substrate didn't: they were 0.44 eV off against 0.38, though 70% of those measured at 0.2 eV or more had the right sign. The works were compared with those of 62 pairs, mostly from liquid drops on ceramics or glass and then raised by 28% (the median by which the solid metals' calculated surface energies exceed their liquids' measured surface tensions), and were 0.76 J/m² too high on average, most of all on nitrides, SiC and diamond, and their differences were worse than predicting none (1.04 against 0.54 J/m²). The dipole is unchecked. Where two metals' barriers were calculated to differ by 0.65 eV or more, the measured difference was typically a third of that, so a ranking of metals is the calculation's, and may not hold in real contacts. The 25 electron barriers that were calculated at 0.6 eV or less, with 1.5 eV or more for holes, were 0.5 eV too low on average. About a fifth of the library was added after this comparison: most of its magnets, ordered alloys and semimetals, every crystal of over 24 atoms, and those with Pr, Nd or a noble gas. Eleven electron barriers with those metals, seven of them Cr's, were then 0.77 eV off, or 0.43 without Cr on BN, which was 2.2 eV too low. Three more were stopped unfinished.", "properties": {"electron barrier": {"bar": "missed, with an error in a change of substrate of 0.63 eV, against a bar of 0.40 and 1.31 for predicting no change", "least_change_taken_as_resolved": "0.65 eV"}, "hole barrier": {"bar": "missed, with an error in a change of substrate of 0.80 eV, against a bar of 0.40 and 1.71 for predicting no change", "least_change_taken_as_resolved": "0.8 eV"}}, "failed": {"a barrier's change between two metals on one substrate": "an error of 0.44 eV, against a bar of 0.40 and 0.38 for predicting no change", "work of separation": "an error in a change of 1.04 J/m², against a bar of 0.45 and 0.54 for predicting no change"}}, "known_limit": "Against measurements of liquid metals on crystals with a gap, this method's works of separation did worse than predicting no change. They are those of ideal, clean faces, and can be many times the measured ones, above all on diamond, SiC and nitrides. Our DFT code often warns that a k-mesh, which is shifted off Γ, lacks the crystal's symmetry. For 107 bulk crystals with that warning, the HSE06 gaps were within 0.1 eV of VASP's. Its effect on the slabs is untested.", "warnings": ["Only those faces of Y₂SiO₅ that have small cells were tried, so it may have one of lower energy.", "Nothing tests how far the two crystals would react in time, or whether this interface could be grown. Other faces, endings or oxygen contents can give very different values."], "caution": "Some of these results are doubtful; see the notes after them.", "substrate": {"formula": "Y2SiO5", "space_group": "C2/c", "lattice_lengths_A": [14.412, 6.704, 10.377], "face": "(10-1)", "cells_in_the_ending": 1, "outer_planes_before_relaxing": "O₄, Y₂ at 0.4 Å, Si₂O₂ at 1.0 Å, Y₂O₂ at 1.7 Å", "on_the_relaxed_bare_face": "each element's outermost atom lies at a depth of 0.0 Å for O, 0.7 Å for Y and 0.8 Å for Si", "hse06_gap_eV": 6.56, "r2scan_rvv10_gap_without_spin_orbit_coupling_eV": 5.42, "spin_orbit_coupling_included": true, "bare_ionisation_energy_eV": 8.18, "bare_electron_affinity_eV": 1.62}, "film": {"formula": "MoTe2", "space_group": "P2_1/m", "lattice_lengths_A": [6.331, 3.497, 14.167], "face": "(001)", "cells_in_the_ending": 1, "outer_planes_before_relaxing": "Te, Te at 0.6 Å, Mo₂ at 2.1 Å", "on_the_relaxed_bare_face": "each element's outermost atom lies at a depth of 0.0 Å for Te and 2.0 Å for Mo", "note": "The lattice lengths are the unstrained crystal's, and the bare levels the strained film's.", "bare_work_function_eV": 4.51}, "fit": "4 cells of MoTe₂(001) on 1 of Y₂SiO₅(10-1), with [010] along [010], in 83.7 Å² and 176 atoms; the film is strained by −1.4% and −4.2% in the plane and +4.2% along its normal", "values": {"electron_barrier_eV": 3.7, "hole_barrier_eV": 2.86, "work_of_separation_J_per_m2": 0.35, "shortest_distance_across_A": 3.02, "interface_dipole_eV": -0.82}, "standard_errors": {"electron_barrier_eV": 0.04, "hole_barrier_eV": 0.04, "interface_dipole_eV": 0.04}, "definitions": {"electron_barrier_eV": "The substrate's conduction edge less the Fermi level.", "hole_barrier_eV": "The Fermi level less the substrate's valence edge.", "work_of_separation_J_per_m2": "The energy to part the interface into two relaxed slabs, with the film still strained.", "shortest_distance_across_A": "The shortest distance between an atom of the substrate and one of the film.", "interface_dipole_eV": "How far joining raises the film's levels against the substrate's, from where a common vacuum level puts them.", "standard_errors": "Rough allowances for tied endings, a field in a slab, charge in r²SCAN's bands or a semimetal's gap on the k-mesh. They aren't statistical, and leave out the method's own error."}, "search": ["the learned potential PET-MAD, with D3's dispersion, relaxed 64 placings of 4 pairs of endings, and has a work of separation of 0.45 J/m² for this one", "Y₂SiO₅ ends, before relaxing and in one cell of its face, in O₄, Y₂ at 0.4 Å, Si₂O₂ at 1.0 Å, Y₂O₂ at 1.7 Å", "MoTe₂ ends, before relaxing and in one cell of its face, in Te, Te at 0.6 Å, Mo₂ at 2.1 Å"], "other_endings": ["in the same DFT with MoTe₂ ending in another arrangement of the same planes, which ranks 0.00 J/m² behind: electron barrier 3.78 eV, hole barrier 2.78 eV, dipole −0.89 eV and work of separation 0.35 J/m², with a bare work function of 4.51 eV for MoTe₂ and Te–O nearest across (its joined cell's furthest atom, of Te, moved 0.81 Å)", "in the same DFT with Y₂SiO₅ ending in O₂, Y₂O₂ at 0.4 Å, Si₂O₂ at 1.2 Å, Y₂O₂ at 1.8 Å and MoTe₂ ending in another arrangement of the same planes, which ranks 0.07 J/m² behind: electron barrier 3.88 eV, hole barrier 2.68 eV, dipole +0.01 eV and work of separation 0.41 J/m², with a bare ionisation energy of 7.17 eV for Y₂SiO₅, a bare work function of 4.51 eV for MoTe₂ and Te–O nearest across (its joined cell's furthest atom, of O, moved 0.32 Å)", "another pair of endings ties with the first, in this ranking or in the potential's alone, so its values could have come first"], "bonding": "shortest distance across 3.02 Å (Te–O, the film's atom first); contacts within 1.17 times their covalent radii and 0.7 Å of both atoms' shortest: Te–Y 7.2 per nm² at 3.68–3.83 Å", "structure": {"cell_A": [[6.704, 0.0, 0.0], [0.0, 12.488, 0.0], [0.0, 0.0, 48.0]], "symbols": "O O O O Y Y O O Si Si Y Y O O O O O O O O Y Y Si Si O O Y Y O O O O O O O O Y Y O O Si Si Y Y O O O O O O O O Y Y Si Si O O Y Y O O O O O O O O Y Y O O Si Si Y Y O O O O O O O O Y Y Si Si O O Y Y O O O O O O O O Y Y O O Si Si Y Y O O O O O O O O Y Y Si Si O O Y Y O O O O Te Te Mo Mo Te Te Te Te Mo Mo Te Te Te Te Mo Mo Te Te Te Te Mo Mo Te Te Te Te Mo Mo Te Te Te Te Mo Mo Te Te Te Te Mo Mo Te Te Te Te Mo Mo Te Te", "substrate_atoms": 128, "positions_from_the_learned_potential_A": [[1.58, 6.9, 7.57], [1.78, 0.65, 7.57], [0.39, 9.42, 7.41], [2.98, 3.18, 7.43], [1.71, 4.81, 8.13], [1.65, 11.05, 8.12], [3.74, 10.59, 8.36], [6.33, 4.35, 8.36], [0.77, 8.1, 8.27], [2.59, 1.86, 8.28], [5.97, 2.32, 9.07], [4.08, 8.55, 9.08], [1.82, 8.75, 9.4], [1.52, 2.51, 9.4], [3.91, 1.32, 9.12], [6.14, 7.56, 9.1], [6.33, 0.09, 9.76], [3.73, 6.33, 9.76], [1.38, 5.3, 10.34], [1.97, 11.54, 10.34], [4.23, 11.78, 10.17], [5.83, 5.54, 10.17], [2.75, 5.92, 11.0], [0.6, 12.17, 11.0], [5.97, 3.35, 10.96], [4.09, 9.59, 10.96], [1.71, 9.34, 11.53], [1.65, 3.1, 11.53], [3.37, 4.61, 11.74], [6.68, 10.86, 11.73], [2.44, 7.16, 11.97], [0.92, 0.92, 11.97], [4.31, 12.09, 12.49], [5.74, 5.85, 12.49], [3.34, 2.12, 12.77], [0.01, 8.36, 12.77], [4.99, 9.9, 12.97], [5.06, 3.65, 12.97], [0.65, 3.32, 13.45], [2.7, 9.57, 13.45], [3.96, 0.81, 13.52], [6.09, 7.05, 13.52], [2.5, 7.41, 14.19], [0.85, 1.17, 14.19], [5.29, 1.43, 14.26], [4.77, 7.67, 14.26], [0.44, 6.56, 14.66], [2.91, 0.32, 14.66], [2.91, 5.28, 14.86], [0.44, 11.52, 14.86], [4.77, 10.41, 15.27], [5.29, 4.16, 15.27], [0.85, 4.43, 15.34], [2.5, 10.67, 15.34], [6.09, 11.03, 16.01], [3.96, 4.79, 16.01], [2.7, 8.52, 16.08], [0.65, 2.27, 16.08], [5.06, 1.94, 16.56], [4.99, 8.19, 16.56], [0.01, 9.72, 16.75], [3.34, 3.47, 16.75], [5.72, 12.25, 17.0], [4.33, 6.0, 17.0], [0.98, 4.72, 17.59], [2.37, 10.96, 17.59], [6.7, 7.25, 17.84], [3.36, 1.0, 17.84], [1.64, 2.53, 18.03], [1.71, 8.78, 18.03], [4.0, 8.45, 18.51], [6.06, 2.2, 18.51], [0.61, 5.93, 18.58], [2.74, 12.18, 18.58], [5.86, 0.05, 19.25], [4.2, 6.29, 19.25], [1.94, 6.56, 19.33], [1.41, 0.31, 19.33], [3.79, 11.69, 19.73], [6.27, 5.44, 19.73], [6.27, 10.4, 19.93], [3.79, 4.16, 19.93], [1.41, 3.05, 20.33], [1.94, 9.29, 20.33], [4.2, 9.55, 20.4], [5.86, 3.31, 20.4], [2.74, 3.67, 21.08], [0.61, 9.91, 21.08], [6.06, 1.16, 21.15], [4.0, 7.4, 21.15], [1.71, 7.07, 21.63], [1.64, 0.82, 21.63], [3.38, 2.34, 21.77], [6.68, 8.58, 21.77], [2.39, 4.88, 22.07], [0.96, 11.13, 22.07], [4.31, 9.85, 22.65], [5.75, 3.61, 22.65], [3.28, 12.36, 22.95], [0.08, 6.12, 22.97], [5.0, 7.66, 23.1], [5.05, 1.42, 23.1], [0.7, 1.1, 23.59], [2.65, 7.35, 23.58], [3.91, 11.04, 23.67], [6.14, 4.79, 23.67], [2.5, 5.17, 24.34], [0.84, 11.41, 24.34], [5.24, 11.72, 24.36], [4.81, 5.48, 24.36], [0.47, 4.26, 24.83], [2.88, 10.52, 24.82], [3.03, 3.06, 24.8], [0.32, 9.29, 24.82], [4.63, 8.2, 25.32], [5.42, 1.94, 25.33], [1.04, 2.05, 25.48], [2.32, 8.3, 25.48], [5.96, 8.88, 26.0], [4.08, 2.63, 25.99], [2.84, 6.31, 26.2], [0.5, 0.07, 26.2], [5.13, 12.27, 26.56], [4.92, 6.02, 26.56], [6.69, 7.58, 26.68], [3.33, 1.35, 26.65], [5.51, 10.15, 26.88], [4.53, 3.9, 26.87], [1.66, 4.65, 40.59], [6.69, 1.52, 40.05], [6.69, 5.33, 38.61], [1.66, 3.07, 38.42], [1.66, 6.88, 37.0], [6.68, 3.75, 36.43], [6.69, 7.53, 33.34], [1.66, 4.42, 32.78], [1.65, 6.85, 31.33], [6.69, 2.87, 31.19], [6.66, 5.3, 29.74], [1.65, 2.21, 29.17], [1.66, 10.9, 40.59], [6.69, 7.76, 40.05], [6.69, 11.57, 38.61], [1.66, 9.31, 38.42], [1.66, 0.64, 37.0], [6.68, 9.99, 36.43], [6.7, 1.27, 33.37], [1.63, 10.67, 32.78], [1.65, 0.61, 31.33], [6.67, 9.11, 31.15], [6.67, 11.55, 29.75], [1.65, 8.46, 29.17], [5.02, 4.65, 40.59], [3.34, 1.52, 40.05], [3.34, 5.33, 38.61], [5.01, 3.07, 38.42], [5.01, 6.88, 37.0], [3.33, 3.75, 36.43], [3.31, 7.51, 33.37], [5.0, 4.41, 32.8], [4.99, 6.85, 31.39], [3.34, 2.87, 31.15], [3.34, 5.31, 29.75], [5.04, 2.15, 29.22], [5.02, 10.9, 40.59], [3.34, 7.76, 40.05], [3.34, 11.57, 38.61], [5.01, 9.31, 38.42], [5.01, 0.64, 37.0], [3.33, 9.99, 36.43], [3.32, 1.28, 33.35], [5.0, 10.65, 32.8], [5.01, 0.6, 31.39], [3.32, 9.11, 31.19], [3.35, 11.54, 29.74], [4.96, 8.39, 29.22]], "relaxed_positions_A": [[1.58, 6.9, 7.57], [1.78, 0.65, 7.57], [0.39, 9.42, 7.41], [2.98, 3.18, 7.43], [1.71, 4.81, 8.13], [1.65, 11.05, 8.12], [3.74, 10.59, 8.36], [6.33, 4.35, 8.36], [0.77, 8.1, 8.27], [2.59, 1.86, 8.28], [5.97, 2.32, 9.07], [4.08, 8.55, 9.08], [1.82, 8.75, 9.4], [1.52, 2.51, 9.4], [3.91, 1.32, 9.12], [6.14, 7.56, 9.1], [6.33, 0.09, 9.76], [3.73, 6.33, 9.76], [1.38, 5.3, 10.34], [1.97, 11.54, 10.34], [4.23, 11.78, 10.17], [5.83, 5.54, 10.17], [2.75, 5.92, 11.0], [0.6, 12.17, 11.0], [5.97, 3.35, 10.96], [4.09, 9.59, 10.96], [1.71, 9.34, 11.53], [1.65, 3.1, 11.53], [3.37, 4.61, 11.74], [6.68, 10.86, 11.73], [2.44, 7.16, 11.97], [0.92, 0.92, 11.97], [4.31, 12.09, 12.49], [5.74, 5.85, 12.49], [3.34, 2.12, 12.77], [0.01, 8.36, 12.77], [4.99, 9.9, 12.97], [5.06, 3.65, 12.97], [0.65, 3.32, 13.45], [2.7, 9.57, 13.45], [3.96, 0.81, 13.52], [6.09, 7.05, 13.52], [2.5, 7.41, 14.19], [0.85, 1.17, 14.19], [5.29, 1.43, 14.26], [4.77, 7.67, 14.26], [0.44, 6.56, 14.66], [2.91, 0.32, 14.66], [2.91, 5.28, 14.86], [0.44, 11.52, 14.86], [4.77, 10.41, 15.27], [5.29, 4.16, 15.27], [0.85, 4.43, 15.34], [2.5, 10.67, 15.34], [6.09, 11.03, 16.01], [3.96, 4.79, 16.01], [2.7, 8.52, 16.08], [0.65, 2.27, 16.08], [5.06, 1.94, 16.56], [4.99, 8.19, 16.56], [0.01, 9.72, 16.75], [3.34, 3.47, 16.75], [5.72, 12.25, 17.0], [4.33, 6.0, 17.0], [0.98, 4.72, 17.59], [2.37, 10.96, 17.59], [6.7, 7.25, 17.84], [3.36, 1.0, 17.84], [1.64, 2.53, 18.03], [1.71, 8.78, 18.03], [4.0, 8.45, 18.51], [6.06, 2.2, 18.51], [0.61, 5.93, 18.58], [2.74, 12.18, 18.58], [5.86, 0.05, 19.25], [4.2, 6.29, 19.25], [1.94, 6.56, 19.33], [1.41, 0.31, 19.33], [3.79, 11.69, 19.73], [6.27, 5.44, 19.73], [6.27, 10.4, 19.93], [3.79, 4.16, 19.93], [1.41, 3.05, 20.33], [1.94, 9.29, 20.33], [4.2, 9.55, 20.4], [5.86, 3.31, 20.4], [2.74, 3.67, 21.08], [0.61, 9.91, 21.08], [6.06, 1.16, 21.15], [4.0, 7.4, 21.15], [1.71, 7.07, 21.63], [1.64, 0.82, 21.63], [3.37, 2.35, 21.79], [6.68, 8.59, 21.8], [2.39, 4.88, 22.08], [0.96, 11.13, 22.08], [4.31, 9.85, 22.66], [5.75, 3.61, 22.66], [3.28, 12.37, 22.95], [0.07, 6.12, 22.96], [5.0, 7.67, 23.1], [5.05, 1.43, 23.1], [0.7, 1.11, 23.59], [2.65, 7.35, 23.59], [3.91, 11.04, 23.67], [6.14, 4.8, 23.67], [2.5, 5.17, 24.33], [0.84, 11.41, 24.33], [5.25, 11.72, 24.36], [4.8, 5.48, 24.36], [0.47, 4.28, 24.83], [2.88, 10.52, 24.83], [3.03, 3.06, 24.86], [0.32, 9.3, 24.87], [4.64, 8.19, 25.33], [5.41, 1.95, 25.33], [1.02, 2.06, 25.46], [2.33, 8.31, 25.46], [5.95, 8.89, 26.04], [4.1, 2.65, 26.03], [2.83, 6.33, 26.19], [0.51, 0.08, 26.19], [5.13, 12.27, 26.55], [4.91, 6.03, 26.55], [6.65, 7.61, 26.78], [3.38, 1.37, 26.76], [5.47, 10.16, 26.91], [4.57, 3.91, 26.91], [1.66, 4.91, 40.78], [6.68, 1.77, 40.23], [6.68, 5.58, 38.79], [1.65, 3.32, 38.6], [1.65, 7.13, 37.18], [6.67, 4.01, 36.61], [6.69, 7.51, 33.45], [1.66, 4.45, 32.88], [1.66, 6.86, 31.44], [6.69, 2.88, 31.31], [6.66, 5.3, 29.85], [1.64, 2.26, 29.28], [1.66, 11.15, 40.78], [6.68, 8.02, 40.23], [6.68, 11.83, 38.79], [1.65, 9.57, 38.6], [1.65, 0.89, 37.18], [6.67, 10.25, 36.61], [6.69, 1.26, 33.47], [1.64, 10.69, 32.88], [1.64, 0.61, 31.44], [6.68, 9.12, 31.27], [6.66, 11.55, 29.86], [1.66, 8.5, 29.28], [5.01, 4.91, 40.78], [3.33, 1.77, 40.23], [3.33, 5.58, 38.79], [5.0, 3.32, 38.6], [5.0, 7.13, 37.18], [3.32, 4.01, 36.61], [3.31, 7.5, 33.47], [5.0, 4.42, 32.9], [4.99, 6.86, 31.5], [3.33, 2.88, 31.27], [3.34, 5.31, 29.85], [5.04, 2.19, 29.33], [5.01, 11.15, 40.78], [3.33, 8.02, 40.23], [3.33, 11.83, 38.79], [5.0, 9.57, 38.6], [5.0, 0.89, 37.18], [3.32, 10.25, 36.61], [3.31, 1.26, 33.45], [5.01, 10.67, 32.9], [5.01, 0.61, 31.5], [3.31, 9.13, 31.31], [3.34, 11.54, 29.85], [4.96, 8.43, 29.33]], "largest_force_eV_per_A": 0.07}, "notes_on_the_results": {"warnings": ["MoTe₂ has few states at its Fermi level, which its faces, strain or doping can therefore move, and it's calculated without spin–orbit coupling."]}, "run_times": ["structure search with the learned potential PET-MAD and D3 (176 atoms): 689 s on 16 vCPUs (AMD EPYC).", "r²SCAN+rVV10 potentials and edges of a bulk crystal in our DFT code (32 atoms): 22 s on 16 vCPUs (Intel Xeon).", "HSE06 band edges of a bulk crystal in our DFT code (32 atoms): 7 s on 60 vCPUs (AMD EPYC).", "r²SCAN+rVV10 relaxation of a slab in our DFT code, 7 runs (48 to 176 atoms): 52 to 3,395 s each on 16 vCPUs (AMD EPYC, Intel Xeon).", "r²SCAN+rVV10 single point of a slab in our DFT code, 3 runs (176 atoms): 428 to 769 s each on 60 vCPUs (AMD EPYC, Intel Xeon).", "r²SCAN+rVV10 single point of a slab in our DFT code, 4 runs (48 to 128 atoms): 62 to 383 s each on 16 vCPUs (Intel Xeon)."]}